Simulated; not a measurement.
{"property": "ideal shear strength", "host": "CoSn", "host_structure": "CoSn-type", "load": "shear on (0 0 0 1) along [-1 2 -1 0]", "series": ["Ideal strengths of CoSn-type CoSn", "The ideal strength of CoSn-type crystals in shear on (0 0 0 1) along [-1 2 -1 0]"], "definition": "The crystal's (0 0 0 1) planes, whose normal is z, are sheared evenly towards [-1 2 -1 0], which is x, with its atoms and the other five stresses relaxed. The ideal strength is the first peak of the true stress against the engineering strain, along a path that keeps the cell's periodicity and the symmetry that the load leaves. It is an upper bound for a crystal with no defects, and real ones usually fail far below it.", "method": "r²SCAN, PBEsol and RPBE each relaxed the crystal and followed its own path, in VASP 6.6.1 (a patched build), in a cell of 6 atoms with 972 k-points and Methfessel–Paxton smearing of 0.2 eV. All values are from plane waves to 600 eV and the PAW datasets Co_sv_GW and Sn_d_GW. Stresses were corrected for the basis's Pulay stress. An optimiser of ours relaxed whatever the load's symmetry leaves free, until what was left should change the stress by about 1% or 0.02 GPa, though a point, even the peak, can be some 6% high where the crystal is about to give way. The highest point was then nudged, within that symmetry, and relaxed again more tightly. A fall of under 2% or 0.12 GPa isn't counted as a peak. The peak is the highest calculated point, so its strain can be off by half a step, and its stress can be about 2% low. The runs had no spin. r²SCAN's path was tested near its highest stress, and further back if it was unstable there. The test took the phonons by finite displacements (Phonopy), at the 4 wavevectors of a supercell of 24 atoms with 96 k-points, and long waves in every direction from the elastic constants under that stress. It misses instabilities at other wavevectors, and any that has healed by that strain. Wavevectors are in the conventional cell's reciprocal vectors. There is no spin–orbit coupling, zero-point motion or temperature.", "known_errors": "On the cases calculated so far, the main method missed its check against published measurements, most of them taken from abstracts or at second hand: a crystal's lowest limit in shear differed from the stress at an indenter's first pop-in by 38% (1.9 GPa) at the median of 22 crystals, and was the higher in 12, and the order was right in 83% of the pairs whose measurements differ by over 30%. In a sample of cases, a finer k-mesh with less smearing moved most peaks by under 1%, but several metals' by up to 7%. Where a curve pauses, the mesh can also decide whether that pause counts as the first peak, and so change the value severalfold. Single points in a second code, our DFT code, on the same structures gave most peak stresses within 2%, and all over 1 GPa within 6%. A metal's first slope is less certain than its peak. ", "doubts": ["Some of these results are doubtful; see the notes after them."], "peak_stress_GPa": {"r2SCAN": 12.6, "PBEsol": 12.2, "RPBE": 10.2}, "agreement": "The methods span 2.4 GPa, or 21% of their mean size.", "strain_at_the_peak_percent": {"r2SCAN": 28.0, "PBEsol": 28.0, "RPBE": 28.0}, "how_the_path_ends": {"r2SCAN, PBEsol and RPBE": "The stress passes through a smooth peak."}, "earlier_instability": "In r²SCAN no tested phonon or long wave is clearly unstable at a strain of 21.0%, where the stress is 96% of its highest.", "peak_stress_over_modulus_under_this_load_r2SCAN": 0.157, "unstrained_crystal": {"space_group": "P6/mmm (191)", "conventional_cell_to_which_the_indices_refer": {"r2SCAN": {"a_ang": 5.246, "c_ang": 4.181, "gamma": 120.0}, "PBEsol": {"a_ang": 5.222, "c_ang": 4.167, "gamma": 120.0}, "RPBE": {"a_ang": 5.341, "c_ang": 4.264, "gamma": 120.0}}, "modulus_under_this_load_from_the_elastic_constants_r2SCAN_GPa": 80, "the_same_from_a_parabola_through_the_path's_first_three_points_r2SCAN_GPa": 81, "structure_r2SCAN": {"cell_ang": [[-2.623, -4.543, 0.0], [5.246, 0.0, 0.0], [0.0, 0.0, 4.181]], "atoms_ang": ["Co -1.311 -2.272 0.000", "Co 2.623 0.000 0.000", "Co 1.311 -2.272 0.000", "Sn 0.000 0.000 0.000", "Sn 2.623 -1.514 2.090", "Sn 0.000 -3.029 2.090"]}}, "path_r2SCAN": {"columns": ["strain_percent", "stress_GPa", "energy_meV_per_atom", "volume_change_percent", "strain_along_z_percent", "the_Co–Sn_bond_that_stretches_most_ang"], "rows": ["0.0 | 0.0 | 0.0 | 0.0 | 0.0 | 2.581", "1.4 | 1.12 | 0.8 | 0.0 | 0.0 | 2.597", "3.5 | 2.79 | 5.1 | 0.1 | 0.1 | 2.621", "7.0 | 5.43 | 20.0 | 0.3 | 0.4 | 2.665", "10.5 | 7.8 | 44.2 | 0.6 | 0.8 | 2.714", "14.0 | 9.74 | 76.3 | 1.1 | 1.5 | 2.766", "17.5 | 11.2 | 114.6 | 1.6 | 2.3 | 2.822", "21.0 | 12.1 | 157.4 | 2.2 | 3.2 | 2.879", "24.5 | 12.5 | 202.9 | 2.9 | 4.1 | 2.938", "28.0 | 12.6 | 249.4 | 3.5 | 5.1 | 2.997", "31.5 | 12.4 | 295.8 | 4.3 | 6.1 | 3.057", "35.0 | 12.1 | 340.6 | 4.9 | 7.1 | 3.118"]}, "tests_of_stability_r2SCAN": {"columns": ["strain_percent", "lowest_phonon", "stiffness_of_the_softest_long_wave_GPa"], "rows": ["21.0 | 0.79 THz at q = (0.5, 0, 0) | 17.0"]}, "path_PBEsol_strain_percent_and_stress_GPa": "0.0 0.0; 1.4 1.1; 3.5 2.73; 7.0 5.28; 10.5 7.52; 14.0 9.39; 17.5 10.8; 21.0 11.7; 24.5 12.2; 28.0 12.2; 31.5 12.1; 35.0 11.7", "path_RPBE_strain_percent_and_stress_GPa": "0.0 0.0; 1.4 0.91; 3.5 2.26; 7.0 4.39; 10.5 6.29; 14.0 7.86; 17.5 9.04; 21.0 9.83; 24.5 10.1; 28.0 10.2; 31.5 10.0; 35.0 9.7", "at_the_highest_stress_r2SCAN": {"space_group": "C2/m (12)", "stresses_xx_yy_zz_yz_xz_xy_GPa_tension_positive": [-0.01, -0.01, 0.0, 0.0, 12.6, 0.0], "bonds_in_the_cell_with_their_lengths_unstrained_and_here_ang": ["4 Co–Sn: 2.58 to 3.00", "4 Co–Sn: 2.58 to 2.71", "2 Sn–Sn: 3.03 to 3.04", "4 Co–Co: 2.62 to 2.62", "4 Co–Sn: 2.62 to 2.62", "2 Co–Co: 2.62 to 2.57", "2 Co–Sn: 2.62 to 2.57", "1 Sn–Sn: 3.03 to 2.94", "4 Co–Sn: 2.58 to 2.44"], "structure": {"cell_ang": [[-2.569, -4.569, 0.0], [5.138, 0.0, 0.0], [1.171, 0.0, 4.394]], "atoms_ang": ["Co -1.285 -2.285 0.000", "Co 2.569 0.000 0.000", "Co 1.285 -2.285 0.000", "Sn 0.000 0.000 0.000", "Sn 3.154 -1.472 2.197", "Sn 0.585 -3.097 2.197"]}}, "notes_on_the_results": {"doubts": ["At the highest stress, r²SCAN has a state with moments of up to 1.41 μB that is 31.7 meV an atom lower. On the same structure its stress is about 8.64 GPa, against 12.6 without spin."]}, "run_times": ["r²SCAN relaxation of the crystal, in VASP (6 atoms): 855 s on 32 vCPUs (AMD EPYC).", "r²SCAN relaxations along the path, in VASP, 3 runs (6 atoms): 1,384 to 1,562 s each on 32 vCPUs (AMD EPYC).", "r²SCAN single point at the peak, and a trial of moments, in VASP (6 atoms): 1,221 s on 32 vCPUs (AMD EPYC).", "r²SCAN phonons and stiffness of the unstrained crystal, in VASP (36 atoms): 24,338 s on 32 vCPUs (AMD EPYC).", "r²SCAN phonons and stiffness of the strained crystal, in VASP (24 atoms): 16,178 s on 32 vCPUs (AMD EPYC).", "PBEsol relaxation of the crystal, in VASP (6 atoms): 140 s on 32 vCPUs (AMD EPYC).", "PBEsol relaxations along the path, in VASP, 2 runs (6 atoms): 661 to 1,231 s each on 32 vCPUs (AMD EPYC).", "RPBE relaxation of the crystal, in VASP (6 atoms): 189 s on 32 vCPUs (Intel Xeon).", "RPBE relaxations along the path, in VASP, 2 runs (6 atoms): 980 to 1,279 s each on 32 vCPUs (AMD EPYC)."]}